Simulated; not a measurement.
{"property": "ideal tensile strength", "host": "Ru", "host_structure": "hcp", "load": "tension along [0 0 0 1]", "guest": "Pb on 1 of 16 Ru sites", "cell": "Ru15Pb", "series": ["The ideal strength of hcp Ru in tension along [0 0 0 1], with a guest on 1 of 16 Ru sites", "The ideal strength of hcp Ru in tension along [0 0 0 1], by its share of Pb on Ru sites"], "definition": "The crystal is stretched along [0 0 0 1], which is z, with its atoms and the other five stresses relaxed. The x axis is along [2 -1 -1 0]. The guests form an ordered, neutral superlattice, whether or not so much would dissolve. Its planes of guests can set the peak, so a random solution's strength may be quite different. The ideal strength is the first peak of the true stress against the engineering strain, along a path that keeps the cell's periodicity and the symmetry that the load leaves. It is an upper bound for a crystal with no defects, and real ones usually fail far below it.", "method": "r²SCAN, PBEsol and RPBE each relaxed the crystal and followed its own path, in VASP 6.6.1 (a patched build), in a cell of 16 atoms with 486 k-points and Methfessel–Paxton smearing of 0.2 eV. All values are from plane waves to 600 eV and the PAW datasets Ru_sv_GW and Pb_d_GW. Stresses were corrected for the basis's Pulay stress. An optimiser of ours relaxed whatever the load's symmetry leaves free, until what was left should change the stress by about 1% or 0.02 GPa, though a point, even the peak, can be some 6% high where the crystal is about to give way. The highest point was then nudged, within that symmetry, and relaxed again more tightly. A fall of under 2% or 0.12 GPa isn't counted as a peak. The peak is the highest calculated point, so its strain can be off by half a step, and its stress can be about 2% low. The runs had no spin. With no load, the cell was also relaxed from a shake, which found nothing over 0.015 eV lower. The pure host that it's compared with was followed in the same supercell, with only the symmetry of the guest's site, so that it too can give way by a soft phonon that those allow. The pure host's path, on its own usual k-mesh, was tested near its highest stress, and further back if it was unstable there. The test took the phonons by finite displacements (Phonopy), at the 18 wavevectors of a supercell of 36 atoms with 216 k-points, and long waves in every direction from the elastic constants under that stress. It misses instabilities at other wavevectors, and any that has healed by that strain. Wavevectors are in the conventional cell's reciprocal vectors. There is no spin–orbit coupling, zero-point motion or temperature.", "known_errors": "Values of this sort haven't been checked against measurements. In a sample of cases, a finer k-mesh with less smearing moved most peaks by under 1%, but several metals' by up to 7%. Where a curve pauses, the mesh can also decide whether that pause counts as the first peak, and so change the value severalfold. Single points in a second code, our DFT code, on the same structures gave most peak stresses within 2%, and all over 1 GPa within 6%. A metal's first slope is less certain than its peak. In tests of a metal with a guest, the finer mesh moved changes from the pure host of under 20% by up to 2 percentage points, so a smaller change means little.", "doubts": ["Some of these results are doubtful; see the notes after them."], "peak_stress_GPa": {"r2SCAN": 28.3, "PBEsol": 31.4, "RPBE": 25.4}, "agreement": "The methods span 6 GPa, or 21% of their mean size.", "strain_at_the_peak_percent": {"r2SCAN": 12.5, "PBEsol": 12.5, "RPBE": 12.5}, "how_the_path_ends": {"r2SCAN, PBEsol and RPBE": "The stress passes through a smooth peak."}, "earlier_instability": "Whether a distortion that the path forbids sets in earlier wasn't tested. In r²SCAN, in the pure host, the path becomes unstable at about 7.2% strain and 34.7 GPa, which is 65% of its highest stress of 53.2 in its own cell, by a soft phonon at q = (0, 0.333, 0). So the guest's cell may not reach its peak either.", "pure_host_peak_stress_on_the_same_k_points_GPa": {"r2SCAN": 45.5, "PBEsol": 47.7, "RPBE": 39.8}, "change_from_the_pure_host_percent": {"r2SCAN": -37.8, "PBEsol": -34.1, "RPBE": -36.1}, "agreement_on_the_change": "The methods agree on the sign. They span 3.7 percentage points, or 10% of their mean size.", "unstrained_crystal": {"space_group": "P-6m2 (187)", "conventional_cell_to_which_the_indices_refer_as_a_mean_over_the_supercell": {"r2SCAN": {"a_ang": 2.735, "c_ang": 4.331, "gamma": 120.0}, "PBEsol": {"a_ang": 2.722, "c_ang": 4.316, "gamma": 120.0}, "RPBE": {"a_ang": 2.768, "c_ang": 4.386, "gamma": 120.0}}, "volume_that_the_guest_adds_good_to_about_1_r2SCAN_ang3": 8.7, "structure_r2SCAN": {"cell_ang": [[5.471, 0.0, 0.0], [-2.735, 4.738, 0.0], [0.0, 0.0, 8.662]], "atoms_ang": ["Ru 1.402 0.770 3.344", "Ru 0.000 1.579 5.414", "Ru 1.402 0.770 7.484", "Ru -1.387 3.937 1.083", "Ru 0.000 3.199 3.344", "Ru -1.400 3.930 5.414", "Ru 0.000 3.199 7.484", "Ru 2.735 1.601 1.083", "Ru 4.068 0.770 3.344", "Ru 2.735 1.617 5.414", "Ru 4.068 0.770 7.484", "Ru 1.387 3.937 1.083", "Ru 2.735 3.159 3.254", "Ru 1.400 3.930 5.414", "Ru 2.735 3.159 7.573", "Pb 0.000 1.579 1.083"]}}, "path_r2SCAN": {"columns": ["strain_percent", "stress_GPa", "energy_meV_per_atom", "volume_change_percent", "strain_along_x_percent", "strain_along_y_percent", "the_Ru–Ru_bond_that_stretches_most_ang"], "rows": ["0.0 | -0.02 | 0.0 | 0.0 | 0.0 | 0.0 | 2.653", "1.0 | 4.42 | 1.9 | 0.5 | -0.3 | -0.3 | 2.668", "2.5 | 10.6 | 11.6 | 1.3 | -0.6 | -0.6 | 2.69", "5.0 | 19.2 | 43.8 | 2.7 | -1.1 | -1.1 | 2.73", "7.5 | 25.6 | 91.8 | 4.2 | -1.5 | -1.5 | 2.783", "8.8 | 27.4 | 120.0 | 4.9 | -1.8 | -1.8 | 2.837", "10.0 | 28.0 | 149.5 | 5.6 | -2.0 | -2.0 | 2.899", "12.5 | 28.3 | 208.6 | 7.1 | -2.4 | -2.4 | 3.018", "15.0 | 27.7 | 266.8 | 8.5 | -2.9 | -2.9 | 3.112", "17.5 | 26.5 | 323.1 | 9.9 | -3.3 | -3.3 | 3.197"]}, "path_PBEsol_strain_percent_and_stress_GPa": "0.0 -0.01; 1.0 4.59; 2.5 10.9; 5.0 20.1; 7.5 27.0; 10.0 30.8; 12.5 31.4; 15.0 31.2; 17.5 30.0", "path_RPBE_strain_percent_and_stress_GPa": "0.0 0.01; 1.0 3.89; 2.5 9.25; 5.0 16.9; 7.5 22.5; 8.8 24.3; 10.0 25.1; 12.5 25.4; 15.0 25.2; 17.5 24.1", "at_the_highest_stress_r2SCAN": {"space_group": "P-6m2 (187)", "stresses_xx_yy_zz_yz_xz_xy_GPa_tension_positive": [-0.06, -0.06, 28.3, 0.0, 0.0, 0.0], "bonds_in_the_cell_with_their_lengths_unstrained_and_here_ang": ["6 Ru–Ru: 2.65 to 3.02", "12 Ru–Ru: 2.75 to 3.12", "6 Ru–Pb: 2.78 to 3.14", "6 Ru–Ru: 2.67 to 2.73", "12 Ru–Ru: 2.60 to 2.65", "6 Ru–Ru: 2.63 to 2.65", "12 Ru–Ru: 2.74 to 2.71", "6 more sets", "2 Ru–Ru: 2.80 to 2.70", "4 Ru–Ru: 2.81 to 2.70", "3 Ru–Ru: 2.77 to 2.66"], "structure": {"cell_ang": [[5.337, 0.0, 0.0], [-2.669, 4.622, 0.0], [0.0, 0.0, 9.745]], "atoms_ang": ["Ru 1.351 0.761 3.943", "Ru 0.000 1.541 6.091", "Ru 1.351 0.761 8.238", "Ru -1.332 3.853 1.218", "Ru 0.000 3.100 3.943", "Ru -1.377 3.827 6.091", "Ru 0.000 3.100 8.238", "Ru 2.669 1.538 1.218", "Ru 3.987 0.761 3.943", "Ru 2.669 1.590 6.091", "Ru 3.987 0.761 8.238", "Ru 1.332 3.853 1.218", "Ru 2.669 3.081 3.467", "Ru 1.377 3.827 6.091", "Ru 2.669 3.081 8.714", "Pb 0.000 1.541 1.218"]}}, "notes_on_the_results": {"doubts": ["At the highest stress, r²SCAN has a state with moments of up to 0.66 μB that is 8.7 meV an atom lower. On the same structure its stress is about 28.1 GPa, against 28.3 without spin."]}, "run_times": ["r²SCAN relaxation of the crystal, in VASP, 2 runs (2 atoms): 38 to 491 s each on 16 vCPUs (AMD EPYC).", "r²SCAN relaxations of the crystal with its guest, in VASP (16 atoms): 4,720 s on 32 vCPUs (AMD EPYC).", "r²SCAN relaxations along the path, in VASP, 12 runs (16 atoms): 1,295 to 1,897 s each on 32 vCPUs (AMD EPYC, Intel Xeon).", "r²SCAN relaxations along the path, in VASP (2 atoms): 994 s on 16 vCPUs (AMD EPYC).", "r²SCAN phonons and stiffness of the unstrained crystal, in VASP (36 atoms): 9,406 s on 32 vCPUs (AMD EPYC).", "r²SCAN phonons and stiffness of the strained crystal, in VASP, 4 runs (36 atoms): 5,567 to 13,178 s each on 32 vCPUs (AMD EPYC, Intel Xeon).", "r²SCAN relaxation of the crystal, in VASP (16 atoms): 401 s on 32 vCPUs (Intel Xeon).", "r²SCAN single point at the peak, and a trial of moments, in VASP (16 atoms): 1,029 s on 32 vCPUs (Intel Xeon).", "PBEsol relaxation of the crystal, in VASP, 2 runs (16 atoms): 425 to 727 s each on 32 vCPUs (AMD EPYC).", "PBEsol relaxations along the path, in VASP, 9 runs (16 atoms): 707 to 1,684 s each on 32 vCPUs (AMD EPYC, Intel Xeon).", "RPBE relaxation of the crystal, in VASP, 2 runs (16 atoms): 313 to 821 s each on 32 vCPUs (AMD EPYC).", "RPBE relaxations along the path, in VASP, 9 runs (16 atoms): 1,045 to 1,871 s each on 32 vCPUs (AMD EPYC, Intel Xeon)."]}